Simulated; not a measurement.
{"series": "On surfaces of HfF₄, a metal atom takes 1 PMe₃", "what_changes": "the face or the site", "about": "These values are gathered from the members' own records, and the series may have further members that aren't given here. A pair of members is compared in the methods that have both. The methods disagree on it if two put it in opposite orders, each by more than any stated margin, and it's otherwise too close to tell if one is within that margin. Signs are counted likewise. A percentage is null where the mean size is within the margin. Agreement between methods doesn't show that they're right.", "quantities": [{"quantity": "the energy to take up the last ligand, in eV", "methods_and_checks": ["A model of a step in thermal atomic layer etching. Materials and reagents are varied systematically, so this pair needn't be a known or workable etch. Each value is the energy of its equation's right side less the left, so a large positive one is a very unfavourable step. What isn't in square brackets is a gas. Each gas is the one written molecule, though some would condense or form dimers, as those of Al and Ga do strongly. Plane-wave PAW DFT, with no zero-point terms. Learned potentials proposed the structures, r²SCAN+rVV10 converged them, and any other method is a single point on those. RPBE has no dispersion term, so can put a state that dispersion binds, as it does a large adsorbed molecule, far too high. This sort of step hasn't been checked against measurements on surfaces. With two or more ligands on the atom, one search alone can miss a far lower form. "], "members": [{"member": "HfF₄(100)", "note": "[surface] + PMe₃ → [Hf with 1 PMe₃]. PMe₃ is trimethylphosphine.", "r²SCAN+rVV10": -1.8, "HSE06-D3(BJ)": -1.81, "rev-vdW-DF2": -1.54, "RPBE": -0.67, "ωB97M-V": -1.73}, {"member": "HfF₄(100) with one added HfF₄ unit", "note": "[surface] + PMe₃ → [Hf with 1 PMe₃]. It starts from a rebuilt surface, 0.09 eV below the prepared one in r²SCAN+rVV10, in which the Hf atom has 6 F as neighbours. HSE06-D3(BJ), rev-vdW-DF2 and above all RPBE put the prepared surface below the rebuilt one, which shifts their values wherever only one side is rebuilt. PMe₃ is trimethylphosphine.", "r²SCAN+rVV10": -1.49, "HSE06-D3(BJ)": -1.68, "rev-vdW-DF2": -1.5, "ωB97M-V": -1.38}, {"member": "amorphous HfF₄", "note": "[surface] + PMe₃ → [Hf with 1 PMe₃]. PMe₃ is trimethylphosphine. Its own record lists a doubt.", "r²SCAN+rVV10": -1.62, "HSE06-D3(BJ)": -1.64, "rev-vdW-DF2": -1.39, "RPBE": -0.65, "ωB97M-V": -1.54}]}, {"quantity": "the energy for the atom to leave with its ligands, in eV", "methods_and_checks": ["A model of a step in thermal atomic layer etching. Materials and reagents are varied systematically, so this pair needn't be a known or workable etch. Each value is the energy of its equation's right side less the left, so a large positive one is a very unfavourable step. What isn't in square brackets is a gas. Each gas is the one written molecule, though some would condense or form dimers, as those of Al and Ga do strongly. Plane-wave PAW DFT, with no zero-point terms. Learned potentials proposed the structures, r²SCAN+rVV10 converged them, and any other method is a single point on those. RPBE has no dispersion term, so can put a state that dispersion binds, as it does a large adsorbed molecule, far too high. This sort of step hasn't been checked against measurements on surfaces. With two or more ligands on the atom, one search alone can miss a far lower form. "], "members": [{"member": "HfF₄(100)", "note": "[Hf with 1 PMe₃] → [vacancy] + HfF₄(PMe₃).", "r²SCAN+rVV10": 4.45, "HSE06-D3(BJ)": 4.07, "rev-vdW-DF2": 3.38, "RPBE": 0.9, "ωB97M-V": 4.49}, {"member": "HfF₄(100) with one added HfF₄ unit", "note": "[Hf with 1 PMe₃] → [vacancy] + HfF₄(PMe₃). It starts from a rebuilt surface, 0.09 eV below the prepared one in r²SCAN+rVV10, in which the Hf atom has 6 F as neighbours. HSE06-D3(BJ), rev-vdW-DF2 and above all RPBE put the prepared surface below the rebuilt one, which shifts their values wherever only one side is rebuilt.", "r²SCAN+rVV10": 2.71, "HSE06-D3(BJ)": 2.32, "rev-vdW-DF2": 1.91, "RPBE": -0.02, "ωB97M-V": 2.72}, {"member": "amorphous HfF₄", "note": "[Hf with 1 PMe₃] → [vacancy] + HfF₄(PMe₃). Its own record lists a doubt.", "r²SCAN+rVV10": 3.63, "HSE06-D3(BJ)": 3.39, "rev-vdW-DF2": 2.77, "ωB97M-V": 3.66}]}, {"quantity": "the energy of the whole removal from this site, in eV", "methods_and_checks": ["A model of a step in thermal atomic layer etching. Materials and reagents are varied systematically, so this pair needn't be a known or workable etch. Each value is the energy of its equation's right side less the left, so a large positive one is a very unfavourable step. What isn't in square brackets is a gas. Each gas is the one written molecule, though some would condense or form dimers, as those of Al and Ga do strongly. Plane-wave PAW DFT, with no zero-point terms. Learned potentials proposed the structures, r²SCAN+rVV10 converged them, and any other method is a single point on those. RPBE has no dispersion term, so can put a state that dispersion binds, as it does a large adsorbed molecule, far too high. This sort of step hasn't been checked against measurements on surfaces. With two or more ligands on the atom, one search alone can miss a far lower form. "], "members": [{"member": "HfF₄(100)", "note": "[surface] + PMe₃ → [vacancy] + HfF₄(PMe₃).", "r²SCAN+rVV10": 2.65, "HSE06-D3(BJ)": 2.25, "rev-vdW-DF2": 1.84, "RPBE": 0.23, "ωB97M-V": 2.75}, {"member": "HfF₄(100) with one added HfF₄ unit", "note": "[surface] + PMe₃ → [vacancy] + HfF₄(PMe₃). It starts from a rebuilt surface, 0.09 eV below the prepared one in r²SCAN+rVV10, in which the Hf atom has 6 F as neighbours. HSE06-D3(BJ), rev-vdW-DF2 and above all RPBE put the prepared surface below the rebuilt one, which shifts their values wherever only one side is rebuilt.", "r²SCAN+rVV10": 1.22}, {"member": "amorphous HfF₄", "note": "[surface] + PMe₃ → [vacancy] + HfF₄(PMe₃). Its own record lists a doubt.", "r²SCAN+rVV10": 2.0, "HSE06-D3(BJ)": 1.75, "rev-vdW-DF2": 1.38, "ωB97M-V": 2.12}]}]}